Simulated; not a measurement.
{"material": "Fm-3m Ag(100) on P2₁2₁2₁ BaGeO₃(001)", "family": "metals on semiconductors and insulators", "design": {"substrate": "BaGeO3", "film": "Ag", "fit": 1}, "method": "One abrupt interface between two stoichiometric slabs in vacuum, at 0 K, with the film strained to the substrate. Indices are on the axes of each space group's standard setting. Each crystal was relaxed beforehand in r²SCAN+rVV10 in VASP. The learned potential PET-MAD ranked its faces and endings, and with D3 chose the arrangement, and but for magnetic metals and some other magnets set the film's thinning and inner displacements and each slab's far face, which DFT holds as they are. r²SCAN+rVV10 in our DFT code (PAW, 480 eV, dipole correction) relaxed up to 6 Å on each side of the interface, and the same atoms of each slab alone, for up to three pairs of endings. The values are those of the pair with the highest work of separation less the cost of its two cuts, which is the potential's less what the bare slabs gain in DFT. Band edges are those of the unstrained bulk crystals in HSE06, plus any spin–orbit shift from r²SCAN in VASP, lined up by the atoms' potentials in each slab's middle, and followed to the interface along any field there.", "check_against_measurements": {"summary": "The barriers were compared with published measurements on 249 pairs, whatever face was measured and with a pair's two barriers related by its measured gap, and were 0.45 eV off for electrons and 0.53 for holes (root mean square), with the largest misses on wide gaps. Their differences between two substrates under one metal beat predicting none, though for electrons only narrowly without the gaps of over 5 eV, but those between two metals on one substrate didn't: they were 0.44 eV off against 0.38, though 70% of those measured at 0.2 eV or more had the right sign. The works were compared with those of 62 pairs, mostly from liquid drops on ceramics or glass and then raised by 28% (the median by which the solid metals' calculated surface energies exceed their liquids' measured surface tensions), and were 0.76 J/m² too high on average, most of all on nitrides, SiC and diamond, and their differences were worse than predicting none (1.04 against 0.54 J/m²). The dipole is unchecked. Where two metals' barriers were calculated to differ by 0.65 eV or more, the measured difference was typically a third of that, so a ranking of metals is the calculation's, and may not hold in real contacts. The 25 electron barriers that were calculated at 0.6 eV or less, with 1.5 eV or more for holes, were 0.5 eV too low on average. About a fifth of the library was added after this comparison: most of its magnets, ordered alloys and semimetals, every crystal of over 24 atoms, and those with Pr, Nd or a noble gas. Eleven electron barriers with those metals, seven of them Cr's, were then 0.77 eV off, or 0.43 without Cr on BN, which was 2.2 eV too low. Three more were stopped unfinished.", "properties": {"electron barrier": {"bar": "missed, with an error in a change of substrate of 0.63 eV, against a bar of 0.40 and 1.31 for predicting no change", "least_change_taken_as_resolved": "0.65 eV"}, "hole barrier": {"bar": "missed, with an error in a change of substrate of 0.80 eV, against a bar of 0.40 and 1.71 for predicting no change", "least_change_taken_as_resolved": "0.8 eV"}}, "failed": {"a barrier's change between two metals on one substrate": "an error of 0.44 eV, against a bar of 0.40 and 0.38 for predicting no change", "work of separation": "an error in a change of 1.04 J/m², against a bar of 0.45 and 0.54 for predicting no change"}}, "known_limit": "Against measurements of liquid metals on crystals with a gap, this method's works of separation did worse than predicting no change. They are those of ideal, clean faces, and can be many times the measured ones, above all on diamond, SiC and nitrides.", "warnings": ["Nothing tests how far the two crystals would react in time, or whether this interface could be grown. Other faces, endings or oxygen contents can give very different values."], "substrate": {"formula": "BaGeO3", "space_group": "P2_12_12_1", "lattice_lengths_A": [4.594, 5.7, 12.793], "face": "(001)", "cells_in_the_ending": 1, "outer_planes_before_relaxing": "O, Ba at 0.5 Å, GeO at 1.2 Å, O at 1.6 Å", "on_the_relaxed_bare_face": "each element's outermost atom lies at a depth of 0.0 Å for O, 0.4 Å for Ba and 1.1 Å for Ge", "hse06_gap_eV": 5.51, "r2scan_rvv10_gap_without_spin_orbit_coupling_eV": 4.32, "spin_orbit_coupling_included": true, "bare_ionisation_energy_eV": 6.62, "bare_electron_affinity_eV": 1.11}, "film": {"formula": "Ag", "space_group": "Fm-3m", "lattice_lengths_A": [4.083, 4.083, 4.083], "face": "(100)", "cells_in_the_ending": 1, "outer_planes_before_relaxing": "Ag, Ag at 2.0 Å", "note": "The lattice lengths are the unstrained crystal's, and the bare levels the strained film's.", "bare_work_function_eV": 4.21}, "fit": "10 cells of Ag(100) on 3 of BaGeO₃(001), with [011] along [010], in 78.6 Å² and 150 atoms; the film is strained by −1.3% and −4.5% in the plane and +3.8% along its normal", "values": {"electron_barrier_eV": 1.57, "hole_barrier_eV": 3.94, "work_of_separation_J_per_m2": 0.63, "shortest_distance_across_A": 2.36, "interface_dipole_eV": 1.52}, "standard_errors": {}, "definitions": {"electron_barrier_eV": "The substrate's conduction edge less the Fermi level.", "hole_barrier_eV": "The Fermi level less the substrate's valence edge.", "work_of_separation_J_per_m2": "The energy to part the interface into two relaxed slabs, with the film still strained.", "shortest_distance_across_A": "The shortest distance between an atom of the substrate and one of the film.", "interface_dipole_eV": "How far joining raises the film's levels against the substrate's, from where a common vacuum level puts them."}, "search": ["the learned potential PET-MAD, with D3's dispersion, relaxed 32 placings, and has a work of separation of 0.68 J/m² for this one", "BaGeO₃ ends, before relaxing and in one cell of its face, in O, Ba at 0.5 Å, GeO at 1.2 Å, O at 1.6 Å"], "other_endings": [], "bonding": "shortest distance across 2.36 Å (Ag–O, the film's atom first); contacts within 1.17 times their covalent radii and 0.7 Å of both atoms' shortest: Ag–O 2.5 per nm² at 2.36–2.40 Å, Ag–Ba 8.9 per nm² at 3.30–3.83 Å", "structure": {"cell_A": [[0.0, 5.7, 0.0], [-13.781, 0.0, 0.0], [0.0, 0.0, 43.2]], "symbols": "O Ba O Ge O O Ge O Ba O O Ba O Ge O O Ge O Ba O O Ba O Ge O O Ge O Ba O O Ba O Ge O O Ge O Ba O O Ba O Ge O O Ge O Ba O O Ba O Ge O O Ge O Ba O O Ba O Ge O O Ge O Ba O O Ba O Ge O O Ge O Ba O O Ba O Ge O O Ge O Ba O Ag Ag Ag Ag Ag Ag Ag Ag Ag Ag Ag Ag Ag Ag Ag Ag Ag Ag Ag Ag Ag Ag Ag Ag Ag Ag Ag Ag Ag Ag Ag Ag Ag Ag Ag Ag Ag Ag Ag Ag Ag Ag Ag Ag Ag Ag Ag Ag Ag Ag Ag Ag Ag Ag Ag Ag Ag Ag Ag Ag", "substrate_atoms": 90, "positions_from_the_learned_potential_A": [[-8.11, 5.24, 6.55], [-5.88, 1.01, 6.96], [-8.11, 2.3, 7.48], [-8.4, 3.98, 7.67], [-5.61, 4.01, 8.01], [-7.91, 4.43, 9.37], [-6.13, 4.56, 9.64], [-5.83, 0.57, 9.72], [-8.19, 1.8, 10.44], [-5.78, 3.5, 10.94], [-8.02, 0.64, 12.81], [-5.63, 4.67, 13.29], [-7.99, 3.45, 13.94], [-7.7, 1.75, 14.09], [-5.92, 1.65, 14.41], [-8.21, 1.2, 15.74], [-5.4, 1.1, 16.05], [-5.69, 5.1, 16.2], [-7.93, 3.88, 16.86], [-5.72, 2.21, 17.33], [-8.12, 5.04, 19.26], [-5.87, 1.0, 19.65], [-8.09, 2.24, 20.4], [-8.42, 3.93, 20.54], [-5.59, 4.05, 20.83], [-7.89, 4.47, 22.18], [-6.1, 4.55, 22.5], [-5.81, 0.54, 22.64], [-8.15, 1.75, 23.12], [-5.78, 3.33, 23.67], [-3.52, 5.24, 6.55], [-1.29, 1.01, 6.96], [-3.52, 2.3, 7.48], [-3.81, 3.98, 7.67], [-1.01, 4.01, 8.01], [-3.31, 4.43, 9.37], [-1.53, 4.56, 9.64], [-1.24, 0.57, 9.72], [-3.6, 1.8, 10.44], [-1.19, 3.5, 10.94], [-3.42, 0.64, 12.81], [-1.04, 4.67, 13.29], [-3.4, 3.45, 13.94], [-3.11, 1.75, 14.09], [-1.32, 1.65, 14.41], [-3.62, 1.2, 15.74], [-0.81, 1.1, 16.05], [-1.1, 5.1, 16.2], [-3.34, 3.88, 16.86], [-1.13, 2.21, 17.33], [-3.48, 5.03, 19.26], [-1.28, 1.01, 19.66], [-3.52, 2.24, 20.41], [-3.81, 3.94, 20.53], [-0.99, 4.04, 20.85], [-3.29, 4.47, 22.18], [-1.51, 4.55, 22.51], [-1.21, 0.55, 22.62], [-3.57, 1.75, 23.15], [-1.19, 3.36, 23.71], [-12.7, 5.24, 6.55], [-10.48, 1.01, 6.96], [-12.71, 2.3, 7.48], [-13.0, 3.98, 7.67], [-10.2, 4.01, 8.01], [-12.5, 4.43, 9.37], [-10.72, 4.56, 9.64], [-10.43, 0.57, 9.72], [-12.78, 1.8, 10.44], [-10.38, 3.5, 10.94], [-12.61, 0.64, 12.81], [-10.23, 4.67, 13.29], [-12.59, 3.45, 13.94], [-12.29, 1.75, 14.09], [-10.51, 1.65, 14.41], [-12.81, 1.2, 15.74], [-10.0, 1.1, 16.05], [-10.29, 5.1, 16.2], [-12.52, 3.88, 16.86], [-10.31, 2.21, 17.33], [-12.66, 5.04, 19.27], [-10.46, 1.0, 19.66], [-12.7, 2.24, 20.4], [-12.99, 3.94, 20.54], [-10.19, 3.98, 20.9], [-12.48, 4.46, 22.2], [-10.69, 4.56, 22.54], [-10.4, 0.56, 22.58], [-12.77, 1.75, 23.11], [-10.38, 3.43, 23.81], [-12.95, 4.98, 36.65], [-0.54, 3.55, 34.55], [-12.94, 4.98, 32.43], [-0.53, 3.55, 30.32], [-12.95, 4.93, 28.14], [-0.55, 3.56, 25.96], [-10.19, 4.98, 36.65], [-11.57, 3.55, 34.55], [-10.18, 4.98, 32.43], [-11.57, 3.56, 30.31], [-10.2, 4.97, 28.22], [-11.55, 3.57, 25.99], [-7.43, 4.98, 36.65], [-8.81, 3.55, 34.55], [-7.43, 4.98, 32.43], [-8.81, 3.56, 30.32], [-7.42, 4.95, 28.18], [-8.82, 3.6, 26.07], [-4.68, 4.98, 36.65], [-6.06, 3.55, 34.55], [-4.67, 4.98, 32.43], [-6.06, 3.55, 30.33], [-4.7, 4.96, 28.22], [-6.05, 3.52, 25.96], [-1.92, 4.98, 36.65], [-3.3, 3.55, 34.55], [-1.91, 4.98, 32.43], [-3.3, 3.56, 30.33], [-1.9, 4.97, 28.24], [-3.3, 3.59, 26.18], [-12.95, 2.13, 36.65], [-0.54, 0.7, 34.55], [-12.94, 2.13, 32.43], [-0.52, 0.71, 30.3], [-12.95, 2.15, 28.13], [-0.56, 0.68, 26.11], [-10.19, 2.13, 36.65], [-11.57, 0.7, 34.55], [-10.18, 2.13, 32.43], [-11.57, 0.71, 30.29], [-10.2, 2.17, 28.2], [-11.56, 0.7, 26.15], [-7.43, 2.13, 36.65], [-8.81, 0.7, 34.55], [-7.43, 2.13, 32.43], [-8.8, 0.71, 30.29], [-7.42, 2.16, 28.16], [-8.81, 0.72, 26.21], [-4.68, 2.13, 36.65], [-6.06, 0.7, 34.55], [-4.67, 2.13, 32.43], [-6.06, 0.71, 30.31], [-4.7, 2.15, 28.2], [-6.05, 0.66, 26.09], [-1.92, 2.13, 36.65], [-3.3, 0.7, 34.55], [-1.91, 2.13, 32.43], [-3.3, 0.71, 30.31], [-1.9, 2.16, 28.21], [-3.3, 0.7, 26.25]], "relaxed_positions_A": [[-8.11, 5.24, 6.55], [-5.88, 1.01, 6.96], [-8.11, 2.3, 7.48], [-8.4, 3.98, 7.67], [-5.61, 4.01, 8.01], [-7.91, 4.43, 9.37], [-6.13, 4.56, 9.64], [-5.83, 0.57, 9.72], [-8.19, 1.8, 10.44], [-5.78, 3.5, 10.94], [-8.02, 0.64, 12.81], [-5.63, 4.67, 13.29], [-7.99, 3.45, 13.94], [-7.7, 1.75, 14.09], [-5.92, 1.65, 14.41], [-8.21, 1.2, 15.74], [-5.4, 1.1, 16.05], [-5.69, 5.1, 16.2], [-7.93, 3.88, 16.86], [-5.72, 2.21, 17.33], [-8.12, 5.04, 19.22], [-5.89, 1.01, 19.68], [-8.11, 2.24, 20.36], [-8.44, 3.93, 20.5], [-5.61, 4.05, 20.8], [-7.91, 4.47, 22.14], [-6.12, 4.55, 22.47], [-5.83, 0.55, 22.58], [-8.19, 1.76, 23.14], [-5.81, 3.33, 23.63], [-3.52, 5.24, 6.55], [-1.29, 1.01, 6.96], [-3.52, 2.3, 7.48], [-3.81, 3.98, 7.67], [-1.01, 4.01, 8.01], [-3.31, 4.43, 9.37], [-1.53, 4.56, 9.64], [-1.24, 0.57, 9.72], [-3.6, 1.8, 10.44], [-1.19, 3.5, 10.94], [-3.42, 0.64, 12.81], [-1.04, 4.67, 13.29], [-3.4, 3.45, 13.94], [-3.11, 1.75, 14.09], [-1.32, 1.65, 14.41], [-3.62, 1.2, 15.74], [-0.81, 1.1, 16.05], [-1.1, 5.1, 16.2], [-3.34, 3.88, 16.86], [-1.13, 2.21, 17.33], [-3.5, 5.04, 19.22], [-1.3, 1.01, 19.68], [-3.54, 2.24, 20.36], [-3.83, 3.94, 20.5], [-1.01, 4.03, 20.81], [-3.3, 4.46, 22.15], [-1.51, 4.56, 22.47], [-1.23, 0.55, 22.55], [-3.58, 1.76, 23.15], [-1.18, 3.36, 23.66], [-12.7, 5.24, 6.55], [-10.48, 1.01, 6.96], [-12.71, 2.3, 7.48], [-13.0, 3.98, 7.67], [-10.2, 4.01, 8.01], [-12.5, 4.43, 9.37], [-10.72, 4.56, 9.64], [-10.43, 0.57, 9.72], [-12.78, 1.8, 10.44], [-10.38, 3.5, 10.94], [-12.61, 0.64, 12.81], [-10.23, 4.67, 13.29], [-12.59, 3.45, 13.94], [-12.29, 1.75, 14.09], [-10.51, 1.65, 14.41], [-12.81, 1.2, 15.74], [-10.0, 1.1, 16.05], [-10.29, 5.1, 16.2], [-12.52, 3.88, 16.86], [-10.31, 2.21, 17.33], [-12.69, 5.04, 19.22], [-10.48, 1.0, 19.68], [-12.72, 2.24, 20.35], [-13.02, 3.94, 20.5], [-10.21, 4.0, 20.84], [-12.5, 4.47, 22.14], [-10.71, 4.56, 22.49], [-10.42, 0.56, 22.53], [-12.78, 1.76, 23.12], [-10.42, 3.4, 23.73], [-12.95, 4.99, 36.68], [-0.54, 3.56, 34.59], [-12.94, 4.99, 32.46], [-0.53, 3.56, 30.34], [-12.94, 4.96, 28.16], [-0.55, 3.59, 25.96], [-10.19, 4.99, 36.68], [-11.57, 3.56, 34.59], [-10.18, 4.99, 32.46], [-11.57, 3.57, 30.34], [-10.19, 4.98, 28.23], [-11.54, 3.58, 26.0], [-7.43, 4.99, 36.68], [-8.81, 3.56, 34.59], [-7.43, 4.99, 32.46], [-8.8, 3.56, 30.34], [-7.41, 4.96, 28.2], [-8.8, 3.6, 26.12], [-4.68, 4.99, 36.68], [-6.05, 3.56, 34.59], [-4.67, 4.99, 32.46], [-6.05, 3.56, 30.35], [-4.69, 4.96, 28.23], [-6.04, 3.54, 25.97], [-1.92, 4.99, 36.68], [-3.3, 3.56, 34.59], [-1.91, 4.99, 32.46], [-3.29, 3.56, 30.35], [-1.89, 4.97, 28.24], [-3.29, 3.58, 26.19], [-12.95, 2.14, 36.68], [-0.54, 0.71, 34.59], [-12.94, 2.14, 32.46], [-0.52, 0.72, 30.31], [-12.94, 2.18, 28.14], [-0.55, 0.71, 26.14], [-10.19, 2.14, 36.68], [-11.57, 0.71, 34.59], [-10.18, 2.14, 32.46], [-11.57, 0.72, 30.31], [-10.19, 2.17, 28.21], [-11.55, 0.71, 26.17], [-7.43, 2.14, 36.68], [-8.81, 0.71, 34.59], [-7.43, 2.14, 32.46], [-8.8, 0.72, 30.32], [-7.41, 2.16, 28.19], [-8.81, 0.72, 26.23], [-4.68, 2.14, 36.68], [-6.05, 0.71, 34.59], [-4.67, 2.14, 32.46], [-6.05, 0.71, 30.32], [-4.69, 2.15, 28.21], [-6.05, 0.68, 26.13], [-1.92, 2.14, 36.68], [-3.3, 0.71, 34.59], [-1.91, 2.14, 32.46], [-3.29, 0.71, 30.33], [-1.89, 2.16, 28.22], [-3.29, 0.7, 26.26]], "largest_force_eV_per_A": 0.057}, "run_times": ["structure search with the learned potential PET-MAD and D3 (150 atoms): 264 s on 16 vCPUs (AMD EPYC).", "r²SCAN+rVV10 potentials and edges of a bulk crystal in our DFT code (20 atoms): 19 s on 16 vCPUs (AMD EPYC).", "HSE06 band edges of a bulk crystal in our DFT code (20 atoms): 12 s on 60 vCPUs (AMD EPYC).", "r²SCAN+rVV10 relaxation of a slab in our DFT code, 3 runs (60 to 150 atoms): 32 to 1,356 s each on 16 vCPUs (AMD EPYC, Intel Xeon).", "r²SCAN+rVV10 single point of a slab in our DFT code, 3 runs (60 to 150 atoms): 38 to 355 s each on 16 vCPUs (AMD EPYC)."]}